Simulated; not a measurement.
{"property": "local vibrational modes of a defect", "host": "β-Ga₂O₃", "formula": "Ga2O3", "defect": "an interstitial C", "symbol": "C_i", "charge": "+4", "space_group_of_the_host": "C2/m", "series": ["Local modes of an interstitial atom in β-Ga₂O₃", "Local modes of C_i in β-Ga₂O₃, by charge", "Local modes of C_i(+4) across hosts"], "method": "Every value is calculated by DFT, and not measured, in the plane-wave PAW program VASP 6.6.1, and is in the meta-GGA r²SCAN unless it's under another method's name. The cell has 80 sites, on the lattice of r²SCAN in our DFT code, with one mean-value k-point, a cutoff of 500 eV and the PAW files C_GW_new, Ga_d_GW and O_GW_new. Its charge has a uniform background, and its forces no correction for that. Each run began with a rough one in PBEsol, from neutral atoms, whose mismatch in charge can set off a BRMIX warning there. The form and spin that it starts from were the lowest at this charge in HSE06, in a search of many sites, shapes and spins in our DFT code, in which this charge is stable for some Fermi levels. That leaves out states whose carrier spreads into the host's bands. Such a search misses a lower form in about 4% of cases. r²SCAN relaxed that start, and moved the light atom (C#1) by ±0.02 Å along three axes. The other force constants began as the perfect supercell's in r²SCAN, with guessed springs for new bonds. Those that a local mode needs were then calculated, by further moves along it, until at least 95% of it lay along calculated moves. That analysis is by our own code. To compare methods, the screened hybrid HSE06 and the GGAs PBEsol and RPBE were each set to relax the defect in that cell, and to move it there along the highest of those modes, up to three (only the highest of a degenerate set), allowing for a small change in their shape. All keep that one lattice. Each method's own would change its values. There is no dispersion term, spin–orbit coupling, temperature or zero-point expansion of the lattice.", "lab_check": "For modes of heavier atoms, r²SCAN passed a check against 45 measured lines in semiconductors, with none in an oxide. It found no mode for one. Its harmonic values of the rest were 2.0% off on average and 9% at worst, and its changes between defects in one host were 8% off, with the right sign in 269 of the 270 that were over 3%. HSE06 was about 2% off, and PBEsol and RPBE 3 to 4% too low. Over both H and heavier atoms, 45 isotope shifts were 4.6% off. Most of the measured lines were read in abstracts, reviews and tables, and no mode in a gap of the host's bands was among them.", "known_error": "In 95 defects in oxides, nitrides and other crystals with wide gaps, a cell of about twice this size changed local modes by 0.5% on average and 2.6% at most, but for one that relaxed otherwise. A 2×2×2 k-mesh changed those of about 120 defects by 0.2% on average and 3% at most. Harder PAW files at 950 eV changed 115 defects' modes by 0.5% on average and 7% at most. Moving every atom changed three defects' by at most 0.2%. A mode near a band's edge can count as local in one cell and not in another, and one can be missed if it's weakly localised, above all in a gap, or if it lies mostly on a displaced neighbour. Under 1,000 cm⁻¹ HSE06's values, which come from its forces, are now and then rough. ", "definitions": "A local mode here lies outside the perfect crystal's phonon bands (over 1% above their top, or in a gap and 2.5% clear of them), and has at least 30% of its kinetic energy on the light atoms and their neighbours. The defect's other atoms may have modes of their own, which are given apart, and only where they were calculated and lie over 2% above the bands. The point group is that of the atoms within about 3 Å of the defect, to 0.05 Å. Modes that it makes degenerate are given as one, at their mean, since the cell's shape and its k-points can split them, and can lower the point group too. Wavenumbers are harmonic unless they're called anharmonic, and are for each element's commonest isotope. Whether a mode shows in infrared absorption or Raman scattering isn't calculated. A light atom's force constants and own wavenumbers are with every other atom held, along its three principal axes, and aren't lines of a spectrum. Its quartiles are those of the wavenumbers among which its kinetic energy along that axis is shared once all atoms move. Inside the host's bands these are rough, since they rest mostly on the perfect crystal's force constants, and are no sharp lines. A small v is a vacancy.", "notes": ["The partly guessed force constants suggest a further mode above the host's bands, on the defect's other atoms. It wasn't calculated, and may be false."], "structure_in_r²SCAN": {"shape": "One C lies between the sites, with 3 O at 1.29 to 1.30 Å. Of the host's other atoms, these have drawn apart: Ga–O from 1.94 to 2.79 Å and Ga–O from 1.94 to 2.80 Å.", "point_group": "Cs", "atoms_Å": {"C#1": "0.000 0.000 0.000", "O#2": "-1.216 0.011 0.417", "O#3": "0.625 -1.109 -0.227", "O#4": "0.632 1.106 -0.247"}, "largest_force_left_eV/Å": 0.006}, "electrons_in_r²SCAN": {"net_spin_μB": 0, "least_gap_within_one_spin_at_the_k_point_eV": 3.79, "energies_of_other_net_spins_above_it_unrelaxed_eV": {"2 μB": 3.8}}, "top_of_the_host's_phonon_bands_in_r²SCAN": "809 cm⁻¹, from the force constants of a perfect cell of 170 sites. Those lack the long-range field of the longest longitudinal optical waves, which may lie higher, or in a gap. Without that field a gap among the optical bands can also close, and a mode in it then isn't listed.", "local_modes": [{"r²SCAN_wavenumber_cm⁻¹": 1432, "degeneracy": 1, "lies": "77% above the host's phonon bands", "motion": "It mainly stretches O#2–C#1.", "shares_of_its_kinetic_energy": {"C#1": 0.74, "O#2": 0.18, "O#3": 0.05, "O#4": 0.03}, "moves_for_a_longest_of_1": {"C#1": "0.94 -0.10 -0.33", "O#2": "-0.40 0.01 0.15", "O#3": "-0.13 0.18 0.05", "O#4": "-0.11 -0.11 0.04"}, "changes_of_bonds_with_those_moves": {"C#1–O#2": 1.42, "C#1–O#3": -0.82, "C#1–O#4": -0.59}, "isotopes_in_r²SCAN": [{"change": "¹³C in place of ¹²C at C#1", "wavenumber_cm⁻¹": 1391, "shift_cm⁻¹": -41.2}, {"change": "¹⁸O in place of ¹⁶O at O#2", "wavenumber_cm⁻¹": 1419, "shift_cm⁻¹": -13.6}], "by_method_cm⁻¹": {"r²SCAN": 1432, "HSE06": 1480, "PBEsol": 1417, "RPBE": 1495}, "methods'_range_as_%_of_their_mean": 5.4}, {"r²SCAN_wavenumber_cm⁻¹": 1377, "degeneracy": 1, "lies": "70% above the host's phonon bands", "shares_of_its_kinetic_energy": {"C#1": 0.72, "O#4": 0.14, "O#3": 0.13}, "moves_for_a_longest_of_1": {"C#1": "-0.09 -0.99 0.04", "O#2": "0.05 0.07 -0.02", "O#3": "-0.13 0.34 0.04", "O#4": "0.14 0.35 -0.06"}, "changes_of_bonds_with_those_moves": {"C#1–O#2": -0.14, "C#1–O#3": -1.16, "C#1–O#4": 1.28}, "isotopes_in_r²SCAN": [{"change": "¹³C in place of ¹²C at C#1", "wavenumber_cm⁻¹": 1338, "shift_cm⁻¹": -38.6}], "by_method_cm⁻¹": {"r²SCAN": 1377, "HSE06": 1437, "PBEsol": 1358, "RPBE": 1270}, "methods'_range_as_%_of_their_mean": 12.3}, {"r²SCAN_wavenumber_cm⁻¹": 1052, "degeneracy": 1, "lies": "30% above the host's phonon bands", "motion": "It's mostly a motion of other atoms, with under a tenth of its kinetic energy on C#1.", "shares_of_its_kinetic_energy": {"O#4": 0.35, "O#3": 0.34, "O#2": 0.31}, "moves_for_a_longest_of_1": {"C#1": "-0.01 -0.03 0.12", "O#2": "-0.90 0.01 0.30", "O#3": "0.46 -0.86 -0.15", "O#4": "0.47 0.87 -0.17"}, "changes_of_bonds_with_those_moves": {"C#1–O#2": 0.9, "C#1–O#3": 0.99, "C#1–O#4": 1.05}, "by_method_cm⁻¹": {"r²SCAN": 1052, "HSE06": 1086, "PBEsol": 1033, "RPBE": 1013}, "methods'_range_as_%_of_their_mean": 7.0}, {"r²SCAN_wavenumber_cm⁻¹": 852, "degeneracy": 1, "lies": "5% above the host's phonon bands, but so near them that the longest longitudinal optical waves, which the cell lacks, may reach it", "shares_of_its_kinetic_energy": {"C#1": 0.71, "O#3": 0.08, "O#4": 0.08, "O#2": 0.06}, "moves_for_a_longest_of_1": {"C#1": "-0.34 -0.01 -0.94", "O#2": "0.05 0.00 0.25", "O#3": "0.10 -0.03 0.28", "O#4": "0.10 0.03 0.27"}, "isotopes_in_r²SCAN": [{"change": "¹³C in place of ¹²C at C#1", "wavenumber_cm⁻¹": 829, "shift_cm⁻¹": -23.3}]}], "light_atoms_in_r²SCAN": [{"atom": "C#1", "neighbours_Å": {"O#2": 1.286, "O#3": 1.293, "O#4": 1.297}, "principal_axes": [{"axis": "-0.95 0.07 0.32", "force_constant_eV/Å²": 69.0, "own_wavenumber_cm⁻¹": 1250, "quartiles_cm⁻¹": [670, 1430, 1430]}, {"axis": "-0.06 -1.00 0.03", "force_constant_eV/Å²": 61.7, "own_wavenumber_cm⁻¹": 1182, "quartiles_cm⁻¹": [640, 1380, 1380]}, {"axis": "0.32 0.01 0.95", "force_constant_eV/Å²": 25.6, "own_wavenumber_cm⁻¹": 762, "quartiles_cm⁻¹": [730, 850, 850]}]}], "bonds_by_method_Å": {"mean from C#1 to O#2, O#3 and O#4": {"r²SCAN": 1.292, "HSE06": 1.285, "PBEsol": 1.298, "RPBE": 1.304}}, "host_crystal": {"primitive_cell_Å": ["0.0000 3.0398 0.0000", "-1.3888 0.0000 5.6410", "6.1283 -1.5199 0.0022"], "supercell_matrices": {"80 sites": [[-1, 1, -1], [2, 0, -1], [-3, -1, -1]]}}, "run_times": ["r²SCAN relaxation, force constants and local modes, in VASP, in the small cell (81 atoms): 3,110 s on 16 vCPUs (AMD EPYC).", "HSE06 relaxation and displacements, in VASP, in the small cell (81 atoms): 5,653 s on 32 vCPUs (AMD EPYC).", "PBEsol relaxation and displacements, in VASP, in the small cell (81 atoms): 1,361 s on 16 vCPUs (AMD EPYC).", "RPBE relaxation and displacements, in VASP, in the small cell (81 atoms): 1,050 s on 16 vCPUs (AMD EPYC).", "r²SCAN single point at another spin, in VASP, in the small cell (81 atoms): 321 s on 16 vCPUs (AMD EPYC)."]}